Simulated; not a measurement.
{"material": "P4₂/nmc HfO₂(100) on F-43m CdS(110)", "family": "junctions of semiconductors and insulators", "design": {"substrate": "CdS F-43m", "film": "HfO2 P4_2/nmc", "fit": 1}, "method": "One abrupt interface between two stoichiometric slabs in vacuum, at 0 K, with the film strained to the substrate. Indices are on the axes of each space group's standard setting. Each crystal was relaxed beforehand in r²SCAN+rVV10 in VASP. The learned potential PET-MAD ranked its faces and endings, and with D3 chose the arrangement, and but for magnetic metals and some other magnets set the film's thinning and inner displacements and each slab's far face, which DFT holds as they are. r²SCAN+rVV10 in our DFT code (PAW, 480 eV, dipole correction) relaxed up to 6 Å on each side of the interface, and the same atoms of each slab alone, for up to three pairs of endings. The values are those of the pair with the highest work of separation less the cost of its two cuts, which is the potential's less what the bare slabs gain in DFT. Band edges are those of the unstrained bulk crystals in HSE06, plus any spin–orbit shift from r²SCAN in VASP, lined up by the atoms' potentials in each slab's middle, and followed to the interface along any field there.", "check_against_measurements": {"summary": "The valence offsets were compared with published measurements on 103 pairs, whatever face was measured, and the conduction offsets on 40, many of them derived from measured gaps. They were 0.91 and 0.93 eV off (root mean square). Half of the valence offsets were within 0.38 eV, but 19 missed by over 1 eV, and the worst by 3.9 eV. Sorted afterwards, those with a face that is said to be made neutral by a partly filled plane, or with a warning of a field, did no better than predicting no change, and those with a gap of over 6 eV were about 1.2 eV off. The work and the dipole are unchecked. About a fifth of the library was added after this comparison: most of its magnets, ordered alloys and semimetals, every crystal of over 24 atoms, and those with Pr, Nd or a noble gas.", "properties": {"valence offset": {"bar": "missed, with a mean error in a change of 0.92 eV, against a bar of 0.35 and 1.76 for predicting no change", "least_change_taken_as_resolved": "0.95 eV"}, "conduction offset": {"bar": "missed, with a mean error in a change of 0.70 eV, against a bar of 0.35 and 1.42 for predicting no change", "least_change_taken_as_resolved": "0.95 eV"}}}, "known_limit": "Our DFT code often warns that a k-mesh, which is shifted off Γ, lacks the crystal's symmetry. For 107 bulk crystals with that warning, the HSE06 gaps were within 0.1 eV of VASP's. Its effect on the slabs is untested.", "warnings": ["Nothing tests how far the two crystals would react in time, or whether this interface could be grown. Other faces, endings or oxygen contents can give very different values."], "substrate": {"formula": "CdS", "space_group": "F-43m", "lattice_lengths_A": [5.862, 5.862, 5.862], "face": "(110)", "cells_in_the_ending": 1, "outer_planes_before_relaxing": "CdS, CdS at 2.1 Å", "on_the_relaxed_bare_face": "each element's outermost atom lies at a depth of 0.0 Å for S and 0.7 Å for Cd", "hse06_gap_eV": 2.11, "r2scan_rvv10_gap_without_spin_orbit_coupling_eV": 1.5, "spin_orbit_coupling_included": true, "bare_ionisation_energy_eV": 6.7, "bare_electron_affinity_eV": 4.59}, "film": {"formula": "HfO2", "space_group": "P4_2/nmc", "lattice_lengths_A": [3.564, 3.564, 5.152], "face": "(100)", "cells_in_the_ending": 1, "outer_planes_before_relaxing": "HfO₂, HfO₂ at 1.8 Å", "on_the_relaxed_bare_face": "each element's outermost atom lies at a depth of 0.0 Å for O and 0.3 Å for Hf", "note": "The lattice lengths are the unstrained crystal's, and the bare levels the strained film's.", "hse06_gap_eV": 6.3, "r2scan_rvv10_gap_without_spin_orbit_coupling_eV": 5.16, "spin_orbit_coupling_included": true, "bare_ionisation_energy_eV": 7.0, "bare_electron_affinity_eV": 0.7}, "fit": "4 cells of HfO₂(100) on 3 of CdS(110), with [010] along [1-1-2], in 72.9 Å² and 198 atoms; the film is strained by +0.7% and −1.5% in the plane and +0.1% along its normal", "values": {"valence_offset_eV": -1.42, "conduction_offset_eV": 2.77, "work_of_separation_J_per_m2": 0.74, "shortest_distance_across_A": 2.2, "interface_dipole_eV": -1.11, "alignment": "straddling (type I), with the lower conduction edge in CdS and the higher valence edge in CdS"}, "standard_errors": {}, "definitions": {"valence_offset_eV": "The film's valence edge less the substrate's.", "conduction_offset_eV": "The film's conduction edge less the substrate's.", "work_of_separation_J_per_m2": "The energy to part the interface into two relaxed slabs, with the film still strained.", "shortest_distance_across_A": "The shortest distance between an atom of the substrate and one of the film.", "interface_dipole_eV": "How far joining raises the film's levels against the substrate's, from where a common vacuum level puts them."}, "search": ["the learned potential PET-MAD, with D3's dispersion, relaxed 32 placings, and has a work of separation of 0.74 J/m² for this one", "CdS ends, before relaxing and in one cell of its face, in CdS, CdS at 2.1 Å", "HfO₂ ends, before relaxing and in one cell of its face, in HfO₂, HfO₂ at 1.8 Å"], "other_endings": [], "bonding": "shortest distance across 2.20 Å (O–Cd, the film's atom first); contacts within 1.17 times their covalent radii and 0.7 Å of both atoms' shortest: O–Cd 4.1 per nm² at 2.20–2.25 Å, Hf–S 4.1 per nm² at 2.61–2.85 Å", "structure": {"cell_A": [[4.145, 5.862, 0.0], [-8.29, 5.862, 0.0], [0.0, 0.0, 56.0]], "symbols": "Cd S Cd S Cd S Cd S Cd S Cd S Cd S Cd S Cd S Cd S Cd S Cd S Cd S Cd S Cd S Cd S Cd S Cd S Cd S Cd S Cd S Cd S Cd S Cd S Cd S Cd S Cd S Cd S Cd S Cd S Cd S Cd S Cd S Hf O O Hf O O Hf O O Hf O O Hf O O Hf O O Hf O O Hf O O Hf O O Hf O O Hf O O Hf O O Hf O O Hf O O Hf O O Hf O O Hf O O Hf O O Hf O O Hf O O Hf O O Hf O O Hf O O Hf O O Hf O O Hf O O Hf O O Hf O O Hf O O Hf O O Hf O O Hf O O Hf O O Hf O O Hf O O Hf O O Hf O O Hf O O Hf O O Hf O O Hf O O Hf O O Hf O O Hf O O", "substrate_atoms": 66, "positions_from_the_learned_potential_A": [[-4.14, 6.3, 8.21], [-2.06, 7.45, 7.56], [-2.07, 8.83, 9.66], [-4.14, 10.28, 9.83], [-4.14, 5.91, 11.89], [-2.07, 7.37, 11.8], [-2.07, 8.79, 13.9], [-4.15, 10.26, 13.9], [-4.15, 5.86, 15.98], [-2.07, 7.33, 15.98], [-2.07, 8.79, 18.05], [-4.15, 10.26, 18.05], [-4.15, 5.86, 20.12], [-2.07, 7.33, 20.12], [-2.07, 8.79, 22.19], [-4.15, 10.26, 22.19], [-4.17, 5.96, 24.2], [-2.03, 7.3, 24.23], [-2.2, 9.11, 26.03], [-4.49, 10.07, 26.26], [-3.63, 5.65, 27.91], [-2.35, 7.72, 28.11], [0.01, 0.44, 8.21], [-6.21, 7.45, 7.56], [2.08, 2.96, 9.66], [0.01, 4.42, 9.83], [0.0, 0.05, 11.89], [-6.21, 7.37, 11.8], [2.07, 2.93, 13.9], [0.0, 4.4, 13.9], [0.0, 0.0, 15.98], [-6.22, 7.33, 15.98], [2.07, 2.93, 18.05], [0.0, 4.4, 18.05], [0.0, 0.0, 20.12], [-6.22, 7.33, 20.12], [2.07, 2.93, 22.19], [0.0, 4.4, 22.19], [-4.18, 11.66, 24.29], [-6.3, 7.32, 24.31], [-6.38, 8.41, 26.68], [0.23, 4.69, 26.63], [-4.38, 11.3, 28.46], [-6.15, 6.26, 28.06], [0.01, 6.3, 8.21], [-2.06, 1.59, 7.56], [-2.07, 2.96, 9.66], [-4.14, 4.42, 9.83], [0.0, 5.91, 11.89], [-2.07, 1.51, 11.8], [-2.07, 2.93, 13.9], [-4.15, 4.4, 13.9], [0.0, 5.86, 15.98], [-2.07, 1.47, 15.98], [-2.07, 2.93, 18.05], [-4.15, 4.4, 18.05], [0.0, 5.86, 20.12], [-2.07, 1.47, 20.12], [-2.07, 2.93, 22.19], [-4.15, 4.4, 22.19], [0.07, 5.83, 24.34], [-2.02, 1.46, 24.19], [-1.64, 3.15, 25.99], [-3.97, 4.16, 26.02], [0.02, 7.0, 28.13], [-1.66, 1.72, 28.07], [-5.24, 5.0, 48.12], [-3.28, 5.82, 48.44], [-5.25, 7.21, 48.38], [-2.17, 5.03, 46.82], [-4.16, 4.24, 46.58], [-6.26, 5.73, 46.56], [-5.55, 5.22, 44.64], [-3.74, 6.14, 44.64], [-5.8, 7.61, 44.79], [-2.49, 5.25, 42.96], [-4.36, 4.38, 42.96], [-6.43, 5.85, 42.96], [-5.59, 5.25, 41.17], [-3.73, 6.12, 41.18], [-5.8, 7.59, 41.17], [-2.49, 5.25, 39.39], [-4.36, 4.38, 39.39], [-6.43, 5.85, 39.39], [-5.59, 5.25, 37.61], [-3.73, 6.12, 37.61], [-5.8, 7.59, 37.61], [-2.49, 5.25, 35.82], [-4.36, 4.38, 35.82], [-6.43, 5.85, 35.82], [-5.57, 5.2, 34.06], [-3.76, 6.18, 34.18], [-5.8, 7.61, 33.99], [-2.39, 5.1, 32.01], [-4.31, 4.45, 32.31], [-6.5, 5.78, 32.21], [-5.48, 5.23, 30.57], [-3.53, 5.7, 30.19], [-5.28, 7.42, 30.66], [-1.09, 2.07, 48.12], [0.86, 2.89, 48.44], [-1.1, 4.28, 48.38], [-6.31, 7.96, 46.82], [-0.01, 1.31, 46.58], [-2.11, 2.8, 46.56], [-1.41, 2.29, 44.64], [0.4, 3.21, 44.64], [-1.66, 4.68, 44.79], [-6.63, 8.18, 42.96], [-0.21, 1.45, 42.96], [-2.28, 2.91, 42.96], [-1.45, 2.32, 41.17], [0.42, 3.19, 41.18], [-1.65, 4.66, 41.17], [-6.63, 8.18, 39.39], [-0.21, 1.45, 39.39], [-2.28, 2.91, 39.39], [-1.45, 2.32, 37.61], [0.42, 3.19, 37.61], [-1.65, 4.66, 37.61], [-6.63, 8.18, 35.82], [-0.21, 1.45, 35.82], [-2.28, 2.91, 35.82], [-1.46, 2.35, 34.04], [0.37, 3.24, 34.17], [-1.82, 4.54, 33.95], [-6.44, 8.11, 32.11], [-0.12, 1.52, 32.23], [-2.37, 2.76, 32.06], [-1.09, 2.3, 30.54], [0.79, 3.03, 30.35], [-1.25, 4.41, 30.46], [-3.16, 7.93, 48.12], [-1.21, 8.75, 48.44], [-3.18, 10.14, 48.38], [-0.09, 7.96, 46.82], [-2.09, 7.17, 46.58], [-4.19, 8.66, 46.56], [-3.48, 8.15, 44.64], [-1.67, 9.07, 44.64], [-3.73, 10.54, 44.79], [-0.41, 8.18, 42.96], [-2.28, 7.31, 42.96], [-4.36, 8.78, 42.96], [-3.52, 8.18, 41.17], [-1.65, 9.05, 41.18], [-3.72, 10.52, 41.17], [-0.41, 8.18, 39.39], [-2.28, 7.31, 39.39], [-4.36, 8.78, 39.39], [-3.52, 8.18, 37.61], [-1.65, 9.05, 37.61], [-3.72, 10.52, 37.61], [-0.41, 8.18, 35.82], [-2.28, 7.31, 35.82], [-4.36, 8.78, 35.82], [-3.51, 8.16, 34.1], [-1.63, 8.99, 33.96], [-3.66, 10.57, 34.08], [-0.34, 8.09, 32.09], [-2.33, 7.18, 32.08], [-4.22, 8.92, 32.31], [-3.34, 8.15, 30.58], [-1.42, 9.07, 30.6], [-3.61, 10.26, 30.29], [0.98, 5.0, 48.12], [2.94, 5.82, 48.44], [0.97, 7.21, 48.38], [-4.24, 10.89, 46.82], [2.06, 4.24, 46.58], [-0.04, 5.73, 46.56], [0.67, 5.22, 44.64], [2.47, 6.14, 44.64], [0.41, 7.61, 44.79], [-4.56, 11.11, 42.96], [1.86, 4.38, 42.96], [-0.21, 5.85, 42.96], [0.62, 5.25, 41.17], [2.49, 6.12, 41.18], [0.42, 7.59, 41.17], [-4.56, 11.11, 39.39], [1.86, 4.38, 39.39], [-0.21, 5.85, 39.39], [0.62, 5.25, 37.61], [2.49, 6.12, 37.61], [0.42, 7.59, 37.61], [-4.56, 11.11, 35.82], [1.86, 4.38, 35.82], [-0.21, 5.85, 35.82], [0.71, 5.25, 34.13], [2.55, 6.12, 33.98], [0.47, 7.62, 34.04], [-4.45, 11.06, 32.17], [1.87, 4.32, 32.33], [-0.23, 5.8, 32.4], [0.73, 5.13, 30.78], [2.65, 6.03, 30.57], [0.25, 7.07, 30.34]], "relaxed_positions_A": [[-4.14, 6.3, 8.21], [-2.06, 7.45, 7.56], [-2.07, 8.83, 9.66], [-4.14, 10.28, 9.83], [-4.14, 5.91, 11.89], [-2.07, 7.37, 11.8], [-2.07, 8.79, 13.9], [-4.15, 10.26, 13.9], [-4.15, 5.86, 15.98], [-2.07, 7.33, 15.98], [-2.07, 8.79, 18.05], [-4.15, 10.26, 18.05], [-4.15, 5.86, 20.12], [-2.07, 7.33, 20.12], [-2.07, 8.79, 22.19], [-4.15, 10.26, 22.19], [-4.18, 5.94, 24.21], [-2.04, 7.28, 24.23], [-2.22, 9.06, 26.04], [-4.47, 10.1, 26.24], [-3.63, 5.54, 27.94], [-2.39, 7.66, 28.14], [0.01, 0.44, 8.21], [-6.21, 7.45, 7.56], [2.08, 2.96, 9.66], [0.01, 4.42, 9.83], [0.0, 0.05, 11.89], [-6.21, 7.37, 11.8], [2.07, 2.93, 13.9], [0.0, 4.4, 13.9], [0.0, 0.0, 15.98], [-6.22, 7.33, 15.98], [2.07, 2.93, 18.05], [0.0, 4.4, 18.05], [0.0, 0.0, 20.12], [-6.22, 7.33, 20.12], [2.07, 2.93, 22.19], [0.0, 4.4, 22.19], [-4.16, 11.67, 24.27], [-6.29, 7.33, 24.31], [-6.37, 8.45, 26.67], [0.23, 4.69, 26.63], [-4.35, 11.35, 28.43], [-6.13, 6.33, 28.06], [0.01, 6.3, 8.21], [-2.06, 1.59, 7.56], [-2.07, 2.96, 9.66], [-4.14, 4.42, 9.83], [0.0, 5.91, 11.89], [-2.07, 1.51, 11.8], [-2.07, 2.93, 13.9], [-4.15, 4.4, 13.9], [0.0, 5.86, 15.98], [-2.07, 1.47, 15.98], [-2.07, 2.93, 18.05], [-4.15, 4.4, 18.05], [0.0, 5.86, 20.12], [-2.07, 1.47, 20.12], [-2.07, 2.93, 22.19], [-4.15, 4.4, 22.19], [0.08, 5.83, 24.33], [-2.01, 1.46, 24.2], [-1.63, 3.15, 26.01], [-3.99, 4.12, 26.0], [0.01, 7.01, 28.15], [-1.67, 1.73, 28.1], [-5.25, 5.02, 48.13], [-3.3, 5.84, 48.46], [-5.27, 7.23, 48.4], [-2.18, 5.05, 46.84], [-4.18, 4.26, 46.6], [-6.28, 5.75, 46.57], [-5.57, 5.24, 44.66], [-3.76, 6.16, 44.66], [-5.82, 7.63, 44.81], [-2.51, 5.27, 42.98], [-4.37, 4.4, 42.98], [-6.45, 5.87, 42.98], [-5.61, 5.27, 41.19], [-3.74, 6.14, 41.19], [-5.81, 7.61, 41.19], [-2.51, 5.27, 39.41], [-4.37, 4.4, 39.41], [-6.45, 5.87, 39.41], [-5.61, 5.27, 37.62], [-3.74, 6.14, 37.62], [-5.81, 7.61, 37.62], [-2.51, 5.27, 35.84], [-4.37, 4.4, 35.84], [-6.45, 5.87, 35.84], [-5.57, 5.2, 34.07], [-3.79, 6.21, 34.23], [-5.81, 7.66, 34.0], [-2.43, 5.08, 31.97], [-4.35, 4.48, 32.38], [-6.53, 5.8, 32.24], [-5.5, 5.2, 30.59], [-3.56, 5.34, 30.13], [-5.15, 7.32, 30.71], [-1.11, 2.09, 48.13], [0.84, 2.91, 48.46], [-1.12, 4.3, 48.4], [-6.33, 7.98, 46.84], [-0.03, 1.33, 46.6], [-2.13, 2.82, 46.57], [-1.42, 2.31, 44.66], [0.38, 3.23, 44.66], [-1.68, 4.7, 44.81], [-6.65, 8.2, 42.98], [-0.23, 1.47, 42.98], [-2.3, 2.93, 42.98], [-1.47, 2.34, 41.19], [0.4, 3.21, 41.19], [-1.67, 4.68, 41.19], [-6.65, 8.2, 39.41], [-0.23, 1.47, 39.41], [-2.3, 2.93, 39.41], [-1.47, 2.34, 37.62], [0.4, 3.21, 37.62], [-1.67, 4.68, 37.62], [-6.65, 8.2, 35.84], [-0.23, 1.47, 35.84], [-2.3, 2.93, 35.84], [-1.48, 2.39, 34.06], [0.33, 3.28, 34.26], [-1.86, 4.55, 33.94], [-6.39, 8.09, 32.08], [-0.1, 1.6, 32.28], [-2.4, 2.76, 32.05], [-1.06, 2.31, 30.56], [0.87, 3.0, 30.35], [-1.18, 4.39, 30.48], [-3.18, 7.95, 48.13], [-1.23, 8.77, 48.46], [-3.19, 10.16, 48.4], [-0.11, 7.98, 46.84], [-2.1, 7.19, 46.6], [-4.2, 8.68, 46.57], [-3.5, 8.17, 44.66], [-1.69, 9.09, 44.66], [-3.75, 10.56, 44.81], [-0.43, 8.2, 42.98], [-2.3, 7.33, 42.98], [-4.37, 8.8, 42.98], [-3.54, 8.2, 41.19], [-1.67, 9.07, 41.19], [-3.74, 10.54, 41.19], [-0.43, 8.2, 39.41], [-2.3, 7.33, 39.41], [-4.37, 8.8, 39.41], [-3.54, 8.2, 37.62], [-1.67, 9.07, 37.62], [-3.74, 10.54, 37.62], [-0.43, 8.2, 35.84], [-2.3, 7.33, 35.84], [-4.37, 8.8, 35.84], [-3.54, 8.18, 34.12], [-1.65, 8.98, 33.97], [-3.67, 10.57, 34.12], [-0.35, 8.04, 32.11], [-2.39, 7.15, 32.04], [-4.23, 8.99, 32.3], [-3.31, 8.3, 30.58], [-1.4, 9.03, 30.64], [-3.54, 10.33, 30.26], [0.96, 5.02, 48.13], [2.92, 5.84, 48.46], [0.95, 7.23, 48.4], [-4.26, 10.91, 46.84], [2.04, 4.26, 46.6], [-0.06, 5.75, 46.57], [0.65, 5.24, 44.66], [2.46, 6.16, 44.66], [0.4, 7.63, 44.81], [-4.58, 11.13, 42.98], [1.84, 4.4, 42.98], [-0.23, 5.87, 42.98], [0.6, 5.27, 41.19], [2.47, 6.14, 41.19], [0.4, 7.61, 41.19], [-4.58, 11.13, 39.41], [1.84, 4.4, 39.41], [-0.23, 5.87, 39.41], [0.6, 5.27, 37.62], [2.47, 6.14, 37.62], [0.4, 7.61, 37.62], [-4.58, 11.13, 35.84], [1.84, 4.4, 35.84], [-0.23, 5.87, 35.84], [0.7, 5.26, 34.15], [2.56, 6.13, 33.96], [0.47, 7.62, 34.06], [-4.49, 11.13, 32.27], [1.85, 4.31, 32.38], [-0.24, 5.82, 32.41], [0.76, 5.12, 30.81], [2.67, 6.03, 30.63], [0.25, 7.03, 30.34]], "largest_force_eV_per_A": 0.054}, "run_times": ["structure search with the learned potential PET-MAD and D3 (198 atoms): 507 s on 16 vCPUs (AMD EPYC).", "r²SCAN+rVV10 potentials and edges of a bulk crystal in our DFT code, 2 runs (2 to 6 atoms): 4 to 13 s each on 16 vCPUs (AMD EPYC, Intel Xeon).", "HSE06 band edges of a bulk crystal in our DFT code, 2 runs (2 to 6 atoms): 7 s each on 16 vCPUs (AMD EPYC, Intel Xeon).", "r²SCAN+rVV10 relaxation of a slab in our DFT code, 3 runs (66 to 198 atoms): 29 to 983 s each on 16 vCPUs (AMD EPYC, Intel Xeon).", "r²SCAN+rVV10 single point of a slab in our DFT code, 3 runs (66 to 198 atoms): 47 to 374 s each on 16 vCPUs (AMD EPYC)."]}